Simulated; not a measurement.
{"series": "On metals with an adatom, a metal atom takes 2 Cl and then 2 N₂H₄", "what_changes": "the surface", "about": "These values are gathered from the members' own records, and the series may have further members that aren't given here. A pair of members is compared in the methods that have both. The methods disagree on it if two put it in opposite orders, each by more than any stated margin, and it's otherwise too close to tell if one is within that margin. Signs are counted likewise. A percentage is null where the mean size is within the margin. Agreement between methods doesn't show that they're right.", "quantities": [{"quantity": "the energy of the whole removal from this site, in eV", "methods_and_checks": ["A model of a step in thermal atomic layer etching. Materials and reagents are varied systematically, so this pair needn't be a known or workable etch. Each value is the energy of its equation's right side less the left, so a large positive one is a very unfavourable step. What isn't in square brackets is a gas. Each gas is the one written molecule, though some would condense or form dimers, as those of Al and Ga do strongly. Plane-wave PAW DFT, with no zero-point terms. Learned potentials proposed the structures, r²SCAN+rVV10 converged them, and any other method is a single point on those. RPBE has no dispersion term, so can put a state that dispersion binds, as it does a large adsorbed molecule, far too high. This sort of step hasn't been checked against measurements on surfaces."], "members": [{"member": "Cu(111) with an adatom", "note": "[surface] + 2 HCl + 2 N₂H₄ → [flat surface] + CuCl₂(N₂H₄)₂ + H₂.", "r²SCAN+rVV10": -2.17, "rev-vdW-DF2": -1.74, "RPBE": -1.35}, {"member": "Fe(110) with an adatom", "note": "[surface] + 2 HCl + 2 N₂H₄ → [flat surface] + FeCl₂(N₂H₄)₂ + H₂.", "r²SCAN+rVV10": -2.54, "rev-vdW-DF2": -2.09, "RPBE": -1.79}, {"member": "Ni(111) with an adatom", "note": "[surface] + 2 HCl + 2 N₂H₄ → [flat surface] + NiCl₂(N₂H₄)₂ + H₂. In r²SCAN+rVV10 another spin of NiCl₂(N₂H₄)₂ lies within 0.3 eV, which the other methods didn't calculate and may prefer.", "r²SCAN+rVV10": -3.12, "rev-vdW-DF2": -2.71, "RPBE": -2.14}], "agreement": {"margin": 0.03, "rev-vdW-DF2 against r²SCAN+rVV10": {"on_each_member's_sign": {"agree": 3, "disagree": 0}, "on_each_pair's_order": {"agree": 3, "disagree": 0}, "mean_difference": 0.43, "mean_absolute_difference_as_percent_of_the_mean_size": 16.5, "mean_absolute_difference_in_changes_between_members_as_percent_of_their_mean_size": 4.2}, "RPBE against r²SCAN+rVV10": {"on_each_member's_sign": {"agree": 3, "disagree": 0}, "on_each_pair's_order": {"agree": 3, "disagree": 0}, "mean_difference": 0.85, "mean_absolute_difference_as_percent_of_the_mean_size": 32.6, "mean_absolute_difference_in_changes_between_members_as_percent_of_their_mean_size": 24.2}}}, {"quantity": "the energy of the whole removal from the bulk crystal, in eV", "methods_and_checks": ["A model of a step in thermal atomic layer etching. Materials and reagents are varied systematically, so this pair needn't be a known or workable etch. Each value is the energy of its equation's right side less the left, so a large positive one is a very unfavourable step. What isn't in square brackets is a gas. Each gas is the one written molecule, though some would condense or form dimers, as those of Al and Ga do strongly. Plane-wave PAW DFT, with no zero-point terms. Learned potentials proposed the structures, r²SCAN+rVV10 converged them, and any other method is a single point on those. RPBE has no dispersion term, so can put a state that dispersion binds, as it does a large adsorbed molecule, far too high. This sort of step hasn't been checked against measurements on surfaces."], "members": [{"member": "Cu(111) with an adatom", "note": "[Cu's share of the crystal] + 2 HCl + 2 N₂H₄ → CuCl₂(N₂H₄)₂ + H₂. It doesn't depend on the face.", "r²SCAN+rVV10": -1.2, "rev-vdW-DF2": -0.91, "RPBE": -0.63}, {"member": "Fe(110) with an adatom", "note": "[Fe's share of the crystal] + 2 HCl + 2 N₂H₄ → FeCl₂(N₂H₄)₂ + H₂. It doesn't depend on the face.", "r²SCAN+rVV10": -1.96, "rev-vdW-DF2": -1.25, "RPBE": -1.11}, {"member": "Ni(111) with an adatom", "note": "[Ni's share of the crystal] + 2 HCl + 2 N₂H₄ → NiCl₂(N₂H₄)₂ + H₂. In r²SCAN+rVV10 another spin of NiCl₂(N₂H₄)₂ lies within 0.3 eV, which the other methods didn't calculate and may prefer. It doesn't depend on the face.", "r²SCAN+rVV10": -1.81, "rev-vdW-DF2": -1.57, "RPBE": -1.14}], "agreement": {"margin": 0.03, "rev-vdW-DF2 against r²SCAN+rVV10": {"on_each_member's_sign": {"agree": 3, "disagree": 0}, "on_each_pair's_order": {"agree": 2, "disagree": 1}, "mean_difference": 0.413, "mean_absolute_difference_as_percent_of_the_mean_size": 24.9, "mean_absolute_difference_in_changes_between_members_as_percent_of_their_mean_size": 61.8}, "RPBE against r²SCAN+rVV10": {"on_each_member's_sign": {"agree": 3, "disagree": 0}, "on_each_pair's_order": {"agree": 2, "disagree": 0, "too_close_to_tell": 1}, "mean_difference": 0.697, "mean_absolute_difference_as_percent_of_the_mean_size": 42.1, "mean_absolute_difference_in_changes_between_members_as_percent_of_their_mean_size": 36.8}}}]}